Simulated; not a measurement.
{"formula": "Ba3V2Se3S4", "space_group": "P6_3", "property": "spontaneous polarisation and its reversal", "method": {"name": "r²SCAN+rVV10, with a search for a non-polar structure from which the Berry phase could be followed, at 0 K", "program": "The DFT code, with our own scripts for that search", "known_error": "The error of these figures isn't known, since our tests against measurement counted no such run."}, "notes": ["Of five far references that were found, DFT was given only the one that a learned potential, PET-OMat, chose after relaxing each itself. No value here is the potential's.", "References were sought only in the crystal's primitive cell. An antipolar order that needs a larger cell wasn't tried, and could lie far lower, even below the crystal.", "The remaining notes are on the crystal's structure and ground state.", "r²SCAN+rVV10 can choose the wrong magnetic order, or give one to a crystal that really has none."], "caution": "Some of these results are doubtful; see the notes after them.", "structure": {"cell": {"a": 11.228, "c": 5.971}, "sites": [["Ba", "6c", 0.1482, 0.3643, 0], ["V", "2a", 0, 0, 0.2316], ["V", "2b", "1/3", "2/3", 0.5388], ["Se", "6c", 0.112, 0.577, 0.6578], ["S", "2b", "1/3", "2/3", 0.1836], ["S", "6c", 0.0808, 0.2015, 0.481]], "relaxed_in": "r²SCAN+rVV10", "starting_structure": "a guess, made by putting other elements into another crystal's structure, and relaxing or resizing it with learned potentials"}, "values": {"spontaneous_polarisation_μC_per_cm2": null, "switching_barrier_upper_bound_meV_per_atom": null, "polar_well_depth_upper_bound_meV_per_atom": null, "ideal_switching_field_upper_bound_MV_per_cm": null}, "ground_state": {"method": "r²SCAN+rVV10", "program": "dft", "energy_above_hull_meV_per_atom": 0, "magnetic_order": "ferromagnetic", "kind_of_order_is_decided_in_this_method": false}, "notes_on_the_results": {"notes": ["No polarisation or barrier is given. The reference is a non-polar structure halfway to the reversed crystal, but it came out with no gap, or one under 0.15 eV, which in a magnet may be a failing of the calculation. Each atom is taken straight to a nearby place of its kind in the reversed copy, so routes on which a group turns far, and most on which layers slide, aren't tried.", "Relaxed with its symmetry held, the reference has space group P2_1/m, and came out 109 meV per atom above the crystal.", "With its own axes and origin, it has a = 11.212 Å, b = 5.428 Å, c = 11.394 Å and beta = 116.7°, with Ba at 2e (0.1586, 0.25, 0.7768), Ba at 2e (0.2121, 0.25, 0.3606), Ba at 2e (0.6271, 0.25, 0.8654), V at 2a (0, 0, 0), V at 2e (0.669, 0.25, 0.3541), Se at 2e (0.556, 0.25, 0.478), Se at 2e (0.5699, 0.25, 0.1257), Se at 2e (0.8965, 0.25, 0.4696), S at 2e (0.202, 0.25, 0.0726), S at 2e (0.3446, 0.25, 0.6533), S at 2e (0.8837, 0.25, 0.81) and S at 2e (0.9192, 0.25, 0.1224).", "Another reference, in space group Cmcm, lies 115 meV per atom above the crystal. It gives no polarisation, since it came out with no gap, or one under 0.15 eV, which in a magnet may be a failing of the calculation.", "The lowest reference did relax, but we give no depth for the polar well where a calculation on its route failed or is in doubt.", "The search went on to far references, which take a large shear, or a shift of over 1.2 Å for some atom or 0.56 Å as a root mean square, but any that DFT was given couldn't be relaxed, or changed too far as it relaxed.", "The remaining notes are on the crystal's structure and ground state.", "The magnetic order is undecided, since the lowest states are too close to rank with confidence.", "A distortion to a lower symmetry shifts atoms by up to 0.02 Å, which is averaged out in the structure that is given.", "Calculated moments can open a gap as narrow as this crystal's in one that is really a metal, as r²SCAN's do in TaSe₂, though a real gap may also be wider."]}, "run_times": {"this_property": ["r²SCAN+rVV10 relaxation, 6 runs (24 atoms, spin-polarised): from 47 s (32 k-points, 2 steps) to 7.1 min (36 k-points, 28 steps) on 16 vCPUs (AMD EPYC), summing to 14 min.", "r²SCAN+rVV10 single point, 3 runs (24 atoms, spin-polarised): from 55 s (168 k-points) to 76 s (144 k-points) on 16 vCPUs (AMD EPYC), summing to 3.4 min.", "The learned potential PET-OMat, screening of polarisation-switching paths (24 atoms, 5 paths): 50 s on 4 vCPUs (AMD EPYC).", "Together these used 4.8 vCPU-hours."]}}